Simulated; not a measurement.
{"subject": "Diffusion of Ru along the coincidence interface of Mo(110) with Ti-terminated TiN(111)", "series": ["Solutes and the host's own atoms diffusing along the coincidence interface of Mo(110) with Ti-terminated TiN(111), in which the moving element changes", "Diffusion of Ru along interfaces of Mo (bcc), in which the liner or cap changes"], "method": "Plane-wave PAW r²SCAN, at a cutoff of 510 eV, with no spin–orbit coupling, zero-point energy, tunnelling or entropy. The periodic cell has 175 sites and one defect, 7.7 Å from its images. Its size is fixed, as are the atoms at its second interface, 13.5 Å away through the Mo and 9.6 Å on the other side. The perfect crystal's cell has 128 sites, and meshes that are about as dense. A learned potential proposed the defect's forms and the hops between them, some of several atoms at once, from 4.5 Å into the Mo, where heights are negative, to 1.0 Å beyond the interface. The guest wasn't tried on the sites of the TiN or inside that, where it may lie lower. An optimiser of ours then relaxed on r²SCAN's forces the forms that might be lowest, and the forms and saddles of the lowest routes, aiming at 0.03 eV/Å, on 4 k-points and with a Gaussian smearing of 0.25 eV. Those runs had no spin. Hops in which atoms pass from site to site in a ring round the cell were left out. Each relaxed hop was traced from end to end, in steps that move no atom by more than about 1 Å, so a short one may have no points but its ends and its top. No frequencies were calculated. Each energy is a single point on 24 k-points, with a search for lower electronic states, extrapolated from a smearing of 0.15 eV. There the program solves a few k-points and interpolates to the rest, and the search's trials take a coarser mesh. The other methods are such single points on r²SCAN's deciding structures, on 24 k-points, scaled to their own volume of Mo: PBEsol (480 eV, lengths × 0.9932) and RPBE (480 eV, lengths × 1.008). Lengths, charges and moments are r²SCAN's. A route is a chain of hops that carries Ru on without end, at least partly along the named direction, and its migration barrier is its highest point over that defect's lowest form. A guest and its vacancy or extra atom travel together, within about half the cell's width, so routes on which they part are left out. Each activation energy counts from the lowest state in its own cell, so where the interface binds the mover it can have a higher one than the crystal and still carry more. An activation energy adds the cost of forming that defect from the lowest state of Ru in the same cell, with the host's atoms taken from or given to the perfect crystal.", "known_errors": "In random cases without a gap, a second search, twice as hard and on another potential, changed the easiest direction's value by 0.03 eV on average (2% of the mean value), and by over 0.1 eV in 4 of 32, and the other direction's by 0.02 eV on average (1% of the mean value), and by over 0.1 eV in 3 of 32. In tests, mostly of metals' grain boundaries, a new search in a cell of about twice the area changed the easiest direction's value by 0.15 eV on average (8% of the mean value), and by over 0.1 eV in 7 of 12, and the other direction's by 0.13 eV on average (6% of the mean value), and by over 0.1 eV in 3 of 11. One ordered boundary or interface at 0 K isn't a real one, which is more disordered and has many routes.", "lab_check": "This sort missed its lab check, of activation energies along wires' interfaces. Differences between liners or caps were off by 0.39 eV, or 128% of their measured size. Real liners and caps are often amorphous, and ours are crystals.", "clean_interface": {"method": "r²SCAN", "surface_cells_of_wire_and_partner": [14, 13], "angle_between_their_shortest_lattice_vectors_deg": 0.8, "wire_strain_percent": 0, "partner_principal_strains_percent": [0.2, -2.7], "wire_thickness_A": 13.5, "partner_thickness_A": 9.7, "wire_atoms_in_a_full_layer": 14, "wire_atoms_added_at_the_interface": 0, "wires_outer_layers": [{"atoms": 14, "spacing_from_the_partners_first_layer_A": 2.35}], "pairs_across_the_interface": {"Mo-N": {"shortest_A": 3.59}, "Mo-Ti": {"shortest_A": 2.71, "within_3.77_A": {"pairs_per_nm2": 51.9, "mean_A": 3.07}}}, "work_of_separation_J_m2": 5.09, "work_of_parting_one_layer_within_the_wire_J_m2": 6.05, "found_by": "learned potentials' searches over translations and the number of the wire's atoms, with the lowest forms relaxed in r²SCAN. The orientation and termination were chosen, and the interface was kept sharp."}, "in_the_perfect_crystal": [{"defect": "Ru on a site", "searched": {"PET-MAD": {"starts": 5, "forms": 1}, "r²SCAN": {"forms": 1}}, "forms": [{"form": "A", "Ru": {"neighbours_A": {"Mo": [2.74, 2.74, 2.74, 2.74, 2.74, 2.74, 2.74, 2.75, 3.12, 3.12, 3.12, 3.12, 3.12, 3.12]}, "next_atom_beyond_those_A": 4.45, "Voronoi_volume_A3": 15.7, "from_the_nearest_Mo_site_A": 0.0, "Bader_charge_e": -0.86}, "over_the_lowest_form_eV": {"r²SCAN": 0.0}}], "lowest_form_over_the_lowest_state_of_Ru_here_eV": {"r²SCAN": 0.0, "PBEsol": 0.0, "RPBE": 0.0}}, {"defect": "Ru in place of Mo, with one Mo vacancy", "searched": {"PET-MAD": {"starts": 25, "forms": 5, "paths": 10}, "r²SCAN": {"forms": 2, "paths": 2, "further_tops_looked_at": 1}}, "forms": [{"form": "A", "Ru": {"neighbours_A": {"Mo": [2.69, 2.71, 2.72, 2.72, 2.73, 2.73, 2.73, 3.11, 3.12, 3.12, 3.13, 3.13, 3.13]}, "next_atom_beyond_those_A": 4.44, "Voronoi_volume_A3": 17.0, "from_the_nearest_Mo_site_A": 0.01, "Bader_charge_e": -0.82}, "emptiest_Mo_site_before_it_was_emptied": {"neighbours_A": {"Mo": [2.73, 2.73, 2.73, 2.73, 2.73, 2.73, 2.73, 2.73, 3.15, 3.15, 3.15, 3.15, 3.15, 3.15]}, "next_atom_beyond_those_A": 4.46, "Voronoi_volume_A3": 15.6}, "nearest_atom_to_that_site_now_A": 2.69, "Ru_to_that_A": 2.74, "over_the_lowest_form_eV": {"r²SCAN": 0.0}}, {"form": "B", "Ru": {"neighbours_A": {"Mo": [2.69, 2.69, 2.7, 2.7, 2.77, 2.77, 2.77, 2.77, 3.12, 3.12, 3.12, 3.12, 3.18]}, "next_atom_beyond_those_A": 4.39, "Voronoi_volume_A3": 15.9, "from_the_nearest_Mo_site_A": 0.05, "Bader_charge_e": -0.93}, "emptiest_Mo_site_before_it_was_emptied": {"neighbours_A": {"Mo": [2.73, 2.73, 2.73, 2.73, 2.73, 2.73, 2.73, 2.73, 3.15, 3.15, 3.15, 3.15, 3.15, 3.15]}, "next_atom_beyond_those_A": 4.46, "Voronoi_volume_A3": 15.6}, "nearest_atom_to_that_site_now_A": 2.7, "Ru_to_that_A": 3.1, "over_the_lowest_form_eV": {"r²SCAN": 0.2}}], "lowest_form_over_the_lowest_state_of_Ru_here_eV": {"r²SCAN": 2.68, "PBEsol": 2.63, "RPBE": 2.41}, "main_hops": [{"hop": 1, "between_forms": ["A", "A"], "atoms_that_move_A": [["Ru", 2.75]], "Ru_at_the_top": {"neighbours_A": {"Mo": [2.65, 2.65, 2.65, 2.65, 2.65, 2.65]}, "next_atom_beyond_those_A": 3.34, "Voronoi_volume_A3": 19.0, "Bader_charge_e": -0.61}, "top_over_its_two_ends_eV": {"r²SCAN": [1.16, 1.16]}, "top_over_the_lowest_form_eV": {"r²SCAN": 1.16}}, {"hop": 2, "between_forms": ["A", "B"], "atoms_that_move_A": [["Mo", 2.67]], "Mo_at_the_top": {"neighbours_A": {"Mo": [2.62, 2.63, 2.68, 2.69, 2.72], "Ru": [2.64]}, "next_atom_beyond_those_A": 3.24, "Voronoi_volume_A3": 19.2, "Bader_charge_e": 0.22}, "top_over_its_two_ends_eV": {"r²SCAN": [1.24, 1.05]}, "top_over_the_lowest_form_eV": {"r²SCAN": 1.24}}], "lowest_route_in_any_direction": {"hops_in_a_repeat": 5, "repeat_A": 2.74, "highest_hop": 2, "migration_barrier_eV": {"r²SCAN": 1.24, "PBEsol": 1.13, "RPBE": 1.09}}}, {"defect": "Ru as an interstitial, or on a site beside an interstitial Mo atom", "not_calculated": "The learned potential put this defect's forms, and any routes that it found, over 1 eV above another's."}], "at_the_interface": [{"defect": "Ru on a site", "searched": {"PET-MAD": {"starts": 44, "forms": 28}, "r²SCAN": {"forms": 12}}, "forms": [{"form": "A", "Ru": {"height_A": -1.2, "neighbours_A": {"Ti": [2.68, 3.02, 3.14], "Mo": [2.69, 2.7, 2.7, 2.71, 2.74, 2.78, 3.09, 3.12, 3.16, 3.21]}, "next_atom_beyond_those_A": 3.59, "Voronoi_volume_A3": 16.1, "from_the_nearest_Mo_site_A": 0.02, "Bader_charge_e": -1.17}, "over_the_lowest_form_eV": {"r²SCAN": 0.0}}, {"form": "B", "Ru": {"height_A": -1.14, "neighbours_A": {"Ti": [2.67, 2.89, 3.06], "Mo": [2.71, 2.72, 2.74, 2.76, 2.76, 2.78, 3.07, 3.12, 3.13, 3.14]}, "next_atom_beyond_those_A": 3.78, "Voronoi_volume_A3": 16.0, "from_the_nearest_Mo_site_A": 0.04, "Bader_charge_e": -1.25}, "over_the_lowest_form_eV": {"r²SCAN": 0.01}}, {"form": "C", "Ru": {"height_A": -1.1, "neighbours_A": {"Ti": [2.67, 2.73, 3.2], "Mo": [2.73, 2.74, 2.76, 2.77, 2.77, 2.78, 3.05, 3.07, 3.15, 3.15]}, "next_atom_beyond_those_A": 3.63, "Voronoi_volume_A3": 15.9, "from_the_nearest_Mo_site_A": 0.06, "Bader_charge_e": -1.26}, "over_the_lowest_form_eV": {"r²SCAN": 0.07}}], "lowest_form_over_the_lowest_state_of_Ru_here_eV": {"r²SCAN": 0.0, "PBEsol": 0.0, "RPBE": 0.0}}, {"defect": "Ru in place of Mo, with one Mo vacancy", "searched": {"PET-MAD": {"starts": 312, "forms": 283, "paths": 587}, "r²SCAN": {"forms": 39, "paths": 23, "further_tops_looked_at": 7}}, "forms": [{"form": "A", "Ru": {"height_A": -1.12, "neighbours_A": {"Ti": [2.62, 2.74], "Mo": [2.71, 2.71, 2.72, 2.73, 2.78]}, "next_atom_beyond_those_A": 3.14, "Voronoi_volume_A3": 17.2, "from_the_nearest_Mo_site_A": 0.07, "Bader_charge_e": -1.21}, "emptiest_Mo_site_before_it_was_emptied": {"height_A": -1.21, "neighbours_A": {"Mo": [2.68, 2.68, 2.69, 2.71, 2.74, 2.75, 3.12, 3.14, 3.19, 3.22], "Ti": [2.73, 3.05, 3.12]}, "next_atom_beyond_those_A": 3.61, "Voronoi_volume_A3": 16.2}, "nearest_atom_to_that_site_now_A": 2.58, "Ru_to_that_A": 2.79, "over_the_lowest_form_eV": {"r²SCAN": 0.0}}, {"form": "B", "Ru": {"height_A": -1.11, "neighbours_A": {"Ti": [2.65, 2.68], "Mo": [2.72, 2.72, 2.73, 2.74, 2.78]}, "next_atom_beyond_those_A": 3.13, "Voronoi_volume_A3": 17.3, "from_the_nearest_Mo_site_A": 0.1, "Bader_charge_e": -1.21}, "emptiest_Mo_site_before_it_was_emptied": {"height_A": -1.2, "neighbours_A": {"Mo": [2.66, 2.69, 2.71, 2.71, 2.73, 2.75, 3.13, 3.14, 3.15, 3.22], "Ti": [2.72, 3.0, 3.15]}, "next_atom_beyond_those_A": 3.6, "Voronoi_volume_A3": 16.1}, "nearest_atom_to_that_site_now_A": 2.57, "Ru_to_that_A": 2.77, "over_the_lowest_form_eV": {"r²SCAN": 0.02}}, {"form": "C", "Ru": {"height_A": -1.16, "neighbours_A": {"Mo": [2.64, 2.65, 2.72, 2.72, 2.79, 3.08, 3.15, 3.22, 3.25], "Ti": [2.66, 2.92, 3.24]}, "next_atom_beyond_those_A": 3.57, "Voronoi_volume_A3": 17.8, "from_the_nearest_Mo_site_A": 0.03, "Bader_charge_e": -1.15}, "emptiest_Mo_site_before_it_was_emptied": {"height_A": -1.21, "neighbours_A": {"Mo": [2.68, 2.68, 2.69, 2.71, 2.74, 2.75, 3.12, 3.14, 3.19, 3.22], "Ti": [2.73, 3.05, 3.12]}, "next_atom_beyond_those_A": 3.61, "Voronoi_volume_A3": 16.2}, "nearest_atom_to_that_site_now_A": 2.59, "Ru_to_that_A": 2.7, "over_the_lowest_form_eV": {"r²SCAN": 0.05}}, {"form": "D", "Ru": {"height_A": -1.12, "neighbours_A": {"Ti": [2.63, 2.79, 3.26], "Mo": [2.69, 2.7, 2.71, 2.75, 2.79, 3.04, 3.11, 3.15, 3.17]}, "next_atom_beyond_those_A": 3.54, "Voronoi_volume_A3": 17.4, "from_the_nearest_Mo_site_A": 0.07, "Bader_charge_e": -1.2}, "emptiest_Mo_site_before_it_was_emptied": {"height_A": -1.18, "neighbours_A": {"Mo": [2.67, 2.71, 2.72, 2.72, 2.74, 2.76, 3.12, 3.13, 3.16, 3.19], "Ti": [2.71, 2.9, 3.24]}, "next_atom_beyond_those_A": 3.59, "Voronoi_volume_A3": 16.1}, "nearest_atom_to_that_site_now_A": 2.61, "Ru_to_that_A": 2.79, "over_the_lowest_form_eV": {"r²SCAN": 0.22}}, {"form": "E", "Ru": {"height_A": -1.15, "neighbours_A": {"Ti": [2.65, 2.91, 3.15], "Mo": [2.67, 2.7, 2.7, 2.73, 2.74, 3.1, 3.13, 3.13, 3.16]}, "next_atom_beyond_those_A": 3.54, "Voronoi_volume_A3": 17.5, "from_the_nearest_Mo_site_A": 0.1, "Bader_charge_e": -1.15}, "emptiest_Mo_site_before_it_was_emptied": {"height_A": -1.17, "neighbours_A": {"Mo": [2.68, 2.71, 2.72, 2.74, 2.75, 2.76, 3.09, 3.13, 3.15, 3.17], "Ti": [2.71, 2.83, 3.32]}, "next_atom_beyond_those_A": 3.59, "Voronoi_volume_A3": 16.0}, "nearest_atom_to_that_site_now_A": 2.61, "Ru_to_that_A": 2.64, "over_the_lowest_form_eV": {"r²SCAN": 0.29}}, {"form": "F", "Ru": {"height_A": -1.18, "neighbours_A": {"Ti": [2.58, 2.98, 3.12], "Mo": [2.67, 2.67, 2.68, 2.71, 2.72, 3.1, 3.12, 3.16, 3.22]}, "next_atom_beyond_those_A": 3.53, "Voronoi_volume_A3": 17.0, "from_the_nearest_Mo_site_A": 0.05, "Bader_charge_e": -1.16}, "emptiest_Mo_site_before_it_was_emptied": {"height_A": -1.17, "neighbours_A": {"Mo": [2.71, 2.72, 2.72, 2.74, 2.75, 2.78], "Ti": [2.79, 2.84]}, "next_atom_beyond_those_A": 3.14, "Voronoi_volume_A3": 16.5}, "nearest_atom_to_that_site_now_A": 2.63, "Ru_to_that_A": 2.79, "over_the_lowest_form_eV": {"r²SCAN": 0.31}}, {"form": "G", "Ru": {"height_A": -1.23, "neighbours_A": {"Mo": [2.65, 2.66, 2.7, 2.71, 2.71, 2.72, 3.07, 3.16, 3.22], "Ti": [2.7, 3.04, 3.15]}, "next_atom_beyond_those_A": 3.61, "Voronoi_volume_A3": 16.2, "from_the_nearest_Mo_site_A": 0.03, "Bader_charge_e": -1.23}, "emptiest_Mo_site_before_it_was_emptied": {"height_A": -3.43, "neighbours_A": {"Mo": [2.7, 2.71, 2.72, 2.72, 2.73, 2.73, 2.74, 2.78, 3.13, 3.13, 3.14, 3.15, 3.16, 3.16]}, "next_atom_beyond_those_A": 4.43, "Voronoi_volume_A3": 15.6}, "nearest_atom_to_that_site_now_A": 2.68, "Ru_to_that_A": 3.12, "over_the_lowest_form_eV": {"r²SCAN": 0.34}}], "lowest_form_over_the_lowest_state_of_Ru_here_eV": {"r²SCAN": 2.58, "PBEsol": 2.58, "RPBE": 2.33}, "main_hops": [{"hop": 1, "between_forms": ["E", "D"], "atoms_that_move_A": [["Ru", 2.7]], "Ru_at_the_top": {"height_A": -1.02, "neighbours_A": {"Mo": [2.57, 2.73, 2.74, 2.77], "Ti": [2.65, 2.79, 2.83]}, "next_atom_beyond_those_A": 3.25, "Voronoi_volume_A3": 19.1, "Bader_charge_e": -1.13}, "top_over_its_two_ends_eV": {"r²SCAN": [0.84, 0.91]}, "top_over_the_lowest_form_eV": {"r²SCAN": 1.14}}, {"hop": 2, "between_forms": ["one that isn't listed", "F"], "atoms_that_move_A": [["Mo", 2.69]], "Mo_at_the_top": {"height_A": -1.15, "neighbours_A": {"Mo": [2.63, 2.68, 2.74], "Ru": [2.72], "Ti": [2.73, 2.75]}, "next_atom_beyond_those_A": 3.22, "Voronoi_volume_A3": 19.7, "Bader_charge_e": -0.28}, "top_over_the_lowest_form_eV": {"r²SCAN": 1.41}}, {"hop": 3, "between_forms": ["one that isn't listed", "one that isn't listed"], "atoms_that_move_A": [["Mo", 1.47]], "Mo_at_the_top": {"height_A": -1.88, "neighbours_A": {"Ru": [2.6], "Mo": [2.61, 2.66, 2.68, 2.8, 2.83, 3.05, 3.14], "Ti": [3.14]}, "next_atom_beyond_those_A": 3.61, "Voronoi_volume_A3": 19.1, "Bader_charge_e": 0.07}, "top_over_the_lowest_form_eV": {"r²SCAN": 1.41}}, {"hop": 4, "between_forms": ["G", "F"], "atoms_that_move_A": [["Mo", 2.7]], "Mo_at_the_top": {"height_A": -2.56, "neighbours_A": {"Mo": [2.62, 2.66, 2.66, 2.69, 2.82, 3.1, 3.16, 3.22], "Ru": [2.67]}, "next_atom_beyond_those_A": 3.45, "Voronoi_volume_A3": 19.1, "Bader_charge_e": 0.2}, "top_over_its_two_ends_eV": {"r²SCAN": [1.1, 1.13]}, "top_over_the_lowest_form_eV": {"r²SCAN": 1.44}}], "lowest_route_along_[-111]": {"hops_in_a_repeat": 21, "repeat_A": {"[-111]": 7.28, "[1-12]": 2.57}, "highest_hop": 4, "migration_barrier_eV": {"r²SCAN": 1.44, "PBEsol": 1.3, "RPBE": 1.28}}, "lowest_route_along_[1-12]": {"hops_in_a_repeat": 21, "repeat_A": {"[-111]": 7.28, "[1-12]": 2.57}, "highest_hop": 4, "migration_barrier_eV": {"r²SCAN": 1.44, "PBEsol": 1.3, "RPBE": 1.28}}}, {"defect": "Ru as an interstitial, or on a site beside an interstitial Mo atom", "searched": {"PET-MAD": {"starts": 336, "forms": 125, "paths": 646}, "r²SCAN": {"forms": 32, "paths": 24, "further_tops_looked_at": 58}}, "forms": [{"form": "A", "Ru": {"height_A": -0.51, "neighbours_A": {"Mo": [2.29, 2.31, 2.47, 2.53], "Ti": [2.38, 2.4]}, "next_atom_beyond_those_A": 2.89, "Voronoi_volume_A3": 12.8, "from_the_nearest_Mo_site_A": 1.7, "Bader_charge_e": -1.53}, "over_the_lowest_form_eV": {"r²SCAN": 0.0}}, {"form": "B", "Ru": {"height_A": -0.53, "neighbours_A": {"Mo": [2.29, 2.33, 2.43, 2.55], "Ti": [2.38, 2.43]}, "next_atom_beyond_those_A": 2.88, "Voronoi_volume_A3": 12.9, "from_the_nearest_Mo_site_A": 1.57, "Bader_charge_e": -1.52}, "over_the_lowest_form_eV": {"r²SCAN": 0.01}}, {"form": "C", "Ru": {"height_A": -0.52, "neighbours_A": {"Mo": [2.28, 2.31, 2.48, 2.53], "Ti": [2.39, 2.4]}, "next_atom_beyond_those_A": 2.87, "Voronoi_volume_A3": 12.8, "from_the_nearest_Mo_site_A": 1.58, "Bader_charge_e": -1.53}, "over_the_lowest_form_eV": {"r²SCAN": 0.06}}], "lowest_form_over_the_lowest_state_of_Ru_here_eV": {"r²SCAN": 3.81, "PBEsol": 3.86, "RPBE": 3.6}, "main_hops": [{"hop": 1, "between_forms": ["one that isn't listed", "one that isn't listed"], "atoms_that_move_A": [["Mo", 1.89], ["Ru", 1.16]], "Ru_at_the_top": {"height_A": -0.84, "neighbours_A": {"Mo": [2.26, 2.31]}, "next_atom_beyond_those_A": 2.58, "Voronoi_volume_A3": 14.3, "Bader_charge_e": -1.32}, "top_over_the_lowest_form_eV": {"r²SCAN": 1.22}}, {"hop": 2, "between_forms": ["B", "A"], "atoms_that_move_A": [["Ru", 2.89], ["Mo", 0.81]], "Ru_at_the_top": {"height_A": -1.5, "neighbours_A": {"Mo": [2.26, 2.26, 2.51, 2.51, 2.71, 2.82], "Ti": [2.69]}, "next_atom_beyond_those_A": 3.26, "Voronoi_volume_A3": 14.4, "Bader_charge_e": -0.99}, "top_over_its_two_ends_eV": {"r²SCAN": [1.24, 1.25]}, "top_over_the_lowest_form_eV": {"r²SCAN": 1.25}}, {"hop": 3, "between_forms": ["A", "C"], "atoms_that_move_A": [["Ru", 2.93]], "Ru_at_the_top": {"height_A": -1.51, "neighbours_A": {"Mo": [2.25, 2.26, 2.5, 2.52, 2.71, 2.82], "Ti": [2.69]}, "next_atom_beyond_those_A": 3.24, "Voronoi_volume_A3": 14.3, "Bader_charge_e": -0.99}, "top_over_its_two_ends_eV": {"r²SCAN": [1.26, 1.2]}, "top_over_the_lowest_form_eV": {"r²SCAN": 1.26}}], "lowest_route_along_[-111]": {"hops_in_a_repeat": 8, "repeat_A": {"[-111]": 7.28, "[1-12]": 2.57}, "highest_hop": 3, "migration_barrier_eV": {"r²SCAN": 1.26, "PBEsol": 1.21, "RPBE": 1.17}}, "lowest_route_along_[1-12]": {"hops_in_a_repeat": 8, "repeat_A": {"[-111]": 7.28, "[1-12]": 2.57}, "highest_hop": 3, "migration_barrier_eV": {"r²SCAN": 1.26, "PBEsol": 1.21, "RPBE": 1.17}}}], "result": {"in the perfect crystal": {"carried_in_r²SCAN_by": "Ru in place of Mo, with one Mo vacancy", "activation_energy_eV": {"r²SCAN": 3.93, "PBEsol": 3.76, "RPBE": 3.5}}, "along [-111]": {"carried_in_r²SCAN_by": "Ru in place of Mo, with one Mo vacancy", "activation_energy_eV": {"r²SCAN": 4.01, "PBEsol": 3.88, "RPBE": 3.61}}, "along [1-12]": {"carried_in_r²SCAN_by": "Ru in place of Mo, with one Mo vacancy", "activation_energy_eV": {"r²SCAN": 4.01, "PBEsol": 3.88, "RPBE": 3.61}}, "segregation_energy_eV_negative_if_bound": {"r²SCAN": -0.64, "PBEsol": -0.59, "RPBE": -0.59}, "easiest_top_over_the_lowest_state_in_the_perfect_crystal_eV": {"r²SCAN": 3.38, "PBEsol": 3.3, "RPBE": 3.02}, "easiest_direction_less_the_perfect_crystal_eV": {"r²SCAN": 0.09, "PBEsol": 0.13, "RPBE": 0.11}, "agreement": "The methods agree on the sign. In r²SCAN, PBEsol and RPBE the activation energy is higher along the interface. They span 0.04 eV, or 31% of the largest.", "with_the_segregation_energy_counted": {"about": "That difference plus the segregation energy is the change in the activation energy of the flux of Ru, while it's dilute and in equilibrium with the perfect crystal. A strongly bound one soon fills its sites, and then gains less.", "easiest_direction_less_the_perfect_crystal_eV": {"r²SCAN": -0.55, "PBEsol": -0.46, "RPBE": -0.48}, "agreement": "The methods agree on the sign. In r²SCAN, PBEsol and RPBE that flux has a lower activation energy along the interface. They span 0.09 eV, or 16% of the largest."}, "log10_rates": {"about": "The common logarithm of (kT/h) exp(−E/kT), per second, with that activation energy as E. The prefactor is assumed, and entropies and correlation are left out, so it may be off by a few powers of ten.", "at_100_C": {"easiest direction": {"r²SCAN": -41.3, "PBEsol": -39.5, "RPBE": -35.9, "spread": 5.4}, "perfect crystal": {"r²SCAN": -40.2, "PBEsol": -37.9, "RPBE": -34.4, "spread": 5.8}}, "at_400_C": {"easiest direction": {"r²SCAN": -16.9, "PBEsol": -15.9, "RPBE": -13.9, "spread": 3.0}, "perfect crystal": {"r²SCAN": -16.3, "PBEsol": -15.0, "RPBE": -13.1, "spread": 3.2}}}}, "structures": {"of": "Ru in place of Mo, with one Mo vacancy, at the interface, relaxed in r²SCAN", "cell_A": [[7.2762, 2.5725, 0.0], [-1.819, 12.8626, 0.0], [1.4082, 1.3979, 23.1221]], "interface_at_z_A": 11.56, "symbols": "N N N N N N N N N N N N N Ti Ti Ti Ti Ti Ti Ti Ti Ti Ti Ti Ti Ti Mo Mo Mo Mo Mo Mo Mo Mo Mo Mo Mo Mo Mo Mo Ti Ti Ti Ti Ti Ti Ti Ti Ti Ti Ti Ti Ti N N N N N N N N N N N N N Ti Ti Ti Ti Ti Ti Ti Ti Ti Ti Ti Ti Ti N N N N N N N N N N N N N Ti Ti Ti Ti Ti Ti Ti Ti Ti Ti Ti Ti Ti Mo Mo Mo Mo Mo Mo Mo Mo Mo Mo Mo Mo Mo Mo Mo Mo Mo Mo Mo Mo Mo Mo Mo Mo Mo Mo Mo Mo Mo Mo Mo Mo Mo Mo Mo Mo Mo Mo Mo Mo Mo Mo Mo Mo Mo Mo Mo Mo Mo Mo Mo Mo Mo Mo Mo Mo Mo Mo Mo Mo Mo Mo Mo Mo Mo Mo Mo Mo Ru", "lowest_form_A": [[0.02, 13.75, 18.85], [1.5, 11.16, 18.86], [6.19, 3.46, 18.85], [5.85, 13.73, 18.86], [7.36, 11.15, 18.87], [1.68, 6.02, 18.86], [2.94, 13.74, 18.85], [4.42, 11.15, 18.86], [5.99, 8.58, 18.86], [7.6, 6.03, 18.85], [3.03, 8.58, 18.87], [4.64, 6.02, 18.85], [3.26, 3.46, 18.85], [1.85, 2.61, 20.04], [1.47, 12.88, 20.05], [6.18, 5.19, 20.03], [5.85, 15.46, 20.05], [-0.0, 10.3, 20.05], [1.55, 7.74, 20.03], [4.77, 2.6, 20.05], [4.37, 12.88, 20.05], [5.86, 10.31, 20.04], [7.5, 7.76, 20.02], [2.92, 10.3, 20.05], [4.52, 7.74, 20.02], [3.21, 5.19, 20.02], [-0.44, 14.19, 22.39], [3.23, 3.9, 22.43], [2.43, 6.52, 22.39], [1.53, 9.12, 22.4], [0.56, 11.66, 22.37], [5.93, 3.9, 22.41], [5.13, 6.5, 22.4], [4.26, 9.12, 22.4], [3.32, 11.68, 22.38], [2.31, 14.2, 22.38], [7.82, 6.48, 22.42], [6.98, 9.1, 22.39], [6.07, 11.69, 22.39], [5.07, 14.22, 22.37], [4.4, 12.89, 12.77], [6.0, 10.32, 12.75], [1.4, 12.89, 12.71], [3.0, 10.29, 12.57], [4.66, 7.76, 12.71], [6.18, 5.18, 12.72], [0.04, 10.3, 12.75], [1.69, 7.74, 12.76], [3.27, 5.18, 12.72], [4.71, 2.59, 12.72], [0.34, 5.18, 12.73], [1.8, 2.6, 12.72], [5.79, 15.46, 12.74], [2.94, 12.02, 13.84], [4.51, 9.48, 13.88], [0.01, 12.02, 13.93], [1.59, 9.48, 13.89], [3.18, 6.91, 13.9], [4.7, 4.32, 13.92], [5.9, 12.03, 13.93], [0.22, 6.9, 13.91], [1.77, 4.33, 13.92], [3.26, 1.74, 13.92], [6.11, 6.91, 13.9], [7.61, 4.32, 13.93], [4.36, 14.6, 13.94], [2.91, 13.74, 15.12], [4.44, 11.18, 15.1], [-0.02, 13.75, 15.12], [1.53, 11.17, 15.1], [3.09, 8.62, 15.11], [4.63, 6.05, 15.12], [5.85, 13.74, 15.14], [0.13, 8.61, 15.13], [1.7, 6.05, 15.13], [3.22, 3.46, 15.12], [6.04, 8.62, 15.12], [7.57, 6.04, 15.12], [6.15, 3.46, 15.12], [1.48, 12.88, 16.39], [3.01, 10.31, 16.38], [5.83, 15.46, 16.39], [0.07, 10.31, 16.39], [1.63, 7.75, 16.38], [3.2, 5.17, 16.38], [4.41, 12.88, 16.39], [5.95, 10.32, 16.38], [7.52, 7.75, 16.38], [1.79, 2.6, 16.38], [4.58, 7.75, 16.38], [6.13, 5.18, 16.38], [4.72, 2.6, 16.39], [1.47, 14.6, 17.65], [2.98, 12.02, 17.64], [7.63, 4.32, 17.65], [0.05, 12.02, 17.65], [1.56, 9.44, 17.64], [3.12, 6.88, 17.64], [4.4, 14.6, 17.65], [5.9, 12.01, 17.64], [7.45, 9.44, 17.64], [1.75, 4.31, 17.64], [4.5, 9.44, 17.63], [6.07, 6.88, 17.64], [4.69, 4.32, 17.65], [4.6, 14.1, 1.48], [0.96, 1.24, 1.5], [0.06, 3.82, 1.53], [6.45, 8.96, 1.5], [5.52, 11.54, 1.47], [1.87, 14.1, 1.49], [2.78, 3.82, 1.53], [1.9, 6.39, 1.52], [0.98, 8.97, 1.48], [0.06, 11.54, 1.47], [5.5, 3.81, 1.51], [4.62, 6.39, 1.53], [3.71, 8.97, 1.49], [2.79, 11.54, 1.47], [3.7, 12.82, 3.72], [5.52, 15.39, 3.72], [6.43, 5.1, 3.74], [5.52, 7.68, 3.73], [4.61, 10.25, 3.72], [0.97, 12.82, 3.72], [1.88, 2.52, 3.74], [0.97, 5.1, 3.74], [0.06, 7.67, 3.72], [-0.84, 10.25, 3.72], [4.61, 2.52, 3.74], [3.7, 5.1, 3.74], [2.79, 7.68, 3.73], [1.89, 10.25, 3.72], [2.8, 11.53, 5.96], [4.61, 14.09, 5.97], [5.53, 3.81, 5.98], [4.61, 6.39, 5.98], [3.71, 8.96, 5.97], [0.07, 11.52, 5.96], [0.98, 1.23, 5.98], [0.06, 3.81, 5.97], [6.42, 8.97, 5.97], [5.52, 11.54, 5.94], [1.89, 14.1, 5.97], [2.79, 3.81, 5.98], [1.88, 6.38, 5.96], [0.98, 8.96, 5.97], [1.9, 10.24, 8.2], [3.74, 12.81, 8.18], [4.63, 2.52, 8.22], [3.7, 5.09, 8.21], [2.77, 7.68, 8.18], [-0.83, 10.24, 8.18], [5.55, 15.39, 8.2], [6.43, 5.09, 8.21], [5.5, 7.67, 8.19], [4.57, 10.26, 8.2], [1.03, 12.8, 8.21], [1.9, 2.52, 8.21], [0.96, 5.1, 8.2], [0.04, 7.67, 8.17], [0.92, 8.96, 10.39], [2.0, 14.09, 10.38], [2.79, 3.8, 10.41], [1.82, 6.36, 10.39], [5.47, 11.55, 10.37], [4.72, 14.12, 10.41], [5.56, 3.81, 10.42], [4.54, 6.35, 10.38], [0.2, 11.57, 10.38], [1.05, 1.24, 10.41], [7.3, 6.37, 10.4], [6.36, 8.95, 10.39], [3.65, 8.91, 10.45]], "top_of_the_easiest_route_A": [[0.02, 13.75, 18.85], [1.5, 11.16, 18.86], [6.19, 3.46, 18.85], [5.85, 13.73, 18.86], [7.36, 11.15, 18.87], [1.68, 6.02, 18.86], [2.94, 13.74, 18.85], [4.42, 11.15, 18.86], [5.99, 8.58, 18.86], [7.6, 6.03, 18.85], [3.03, 8.58, 18.87], [4.64, 6.02, 18.85], [3.26, 3.46, 18.85], [1.85, 2.61, 20.04], [1.47, 12.88, 20.05], [6.18, 5.19, 20.03], [5.85, 15.46, 20.05], [-0.0, 10.3, 20.05], [1.55, 7.74, 20.03], [4.77, 2.6, 20.05], [4.37, 12.88, 20.05], [5.86, 10.31, 20.04], [7.5, 7.76, 20.02], [2.92, 10.3, 20.05], [4.52, 7.74, 20.02], [3.21, 5.19, 20.02], [-0.44, 14.19, 22.39], [3.23, 3.9, 22.43], [2.43, 6.52, 22.39], [1.53, 9.12, 22.4], [0.56, 11.66, 22.37], [5.93, 3.9, 22.41], [5.13, 6.5, 22.4], [4.26, 9.12, 22.4], [3.32, 11.68, 22.38], [2.31, 14.2, 22.38], [7.82, 6.48, 22.42], [6.98, 9.1, 22.39], [6.07, 11.69, 22.39], [5.07, 14.22, 22.37], [4.36, 12.89, 12.75], [5.99, 10.33, 12.79], [1.42, 12.88, 12.72], [2.96, 10.33, 12.63], [4.64, 7.75, 12.68], [6.18, 5.18, 12.71], [0.01, 10.31, 12.75], [1.64, 7.74, 12.76], [3.26, 5.19, 12.72], [4.7, 2.6, 12.72], [0.32, 5.18, 12.73], [1.81, 2.61, 12.72], [5.79, 15.46, 12.73], [2.93, 12.01, 13.9], [4.5, 9.48, 13.85], [0.0, 12.03, 13.93], [1.56, 9.47, 13.91], [3.15, 6.92, 13.89], [4.69, 4.33, 13.91], [5.87, 12.04, 13.95], [0.2, 6.9, 13.92], [1.76, 4.34, 13.91], [3.25, 1.74, 13.92], [6.09, 6.92, 13.89], [7.6, 4.33, 13.92], [4.35, 14.6, 13.93], [2.9, 13.75, 15.12], [4.44, 11.17, 15.11], [-0.03, 13.75, 15.12], [1.5, 11.17, 15.11], [3.07, 8.62, 15.1], [4.63, 6.06, 15.12], [5.84, 13.75, 15.13], [0.12, 8.61, 15.14], [1.68, 6.05, 15.13], [3.21, 3.47, 15.12], [6.01, 8.62, 15.11], [7.56, 6.05, 15.12], [6.14, 3.46, 15.12], [1.47, 12.88, 16.39], [3.0, 10.31, 16.38], [5.82, 15.46, 16.39], [0.06, 10.32, 16.4], [1.62, 7.75, 16.38], [3.19, 5.18, 16.38], [4.4, 12.88, 16.39], [5.94, 10.32, 16.39], [7.52, 7.75, 16.38], [1.78, 2.6, 16.38], [4.57, 7.75, 16.37], [6.12, 5.18, 16.38], [4.71, 2.6, 16.38], [1.47, 14.6, 17.65], [2.97, 12.02, 17.65], [7.63, 4.32, 17.65], [0.05, 12.02, 17.65], [1.56, 9.44, 17.64], [3.12, 6.88, 17.64], [4.39, 14.6, 17.65], [5.9, 12.01, 17.65], [7.44, 9.44, 17.64], [1.75, 4.31, 17.64], [4.5, 9.44, 17.64], [6.07, 6.88, 17.64], [4.69, 4.32, 17.65], [4.61, 14.1, 1.49], [0.97, 1.24, 1.5], [0.07, 3.82, 1.53], [6.46, 8.97, 1.5], [5.53, 11.55, 1.48], [1.88, 14.1, 1.49], [2.79, 3.82, 1.52], [1.91, 6.4, 1.52], [0.99, 8.97, 1.49], [0.07, 11.54, 1.48], [5.52, 3.82, 1.51], [4.63, 6.4, 1.53], [3.73, 8.97, 1.49], [2.8, 11.55, 1.48], [3.72, 12.82, 3.72], [5.54, 15.39, 3.73], [6.46, 5.1, 3.74], [5.54, 7.68, 3.73], [4.63, 10.25, 3.72], [1.0, 12.81, 3.73], [1.91, 2.52, 3.73], [0.98, 5.11, 3.74], [0.08, 7.68, 3.73], [-0.83, 10.24, 3.72], [4.63, 2.52, 3.73], [3.72, 5.1, 3.74], [2.81, 7.68, 3.73], [1.9, 10.25, 3.72], [2.85, 11.52, 5.99], [4.66, 14.1, 5.97], [5.56, 3.81, 5.98], [4.65, 6.38, 5.95], [3.73, 8.98, 5.97], [0.1, 11.53, 5.96], [1.02, 1.24, 5.98], [0.11, 3.82, 5.96], [6.43, 8.98, 6.0], [5.54, 11.52, 5.98], [1.92, 14.1, 5.97], [2.83, 3.82, 5.97], [1.91, 6.39, 5.96], [0.98, 8.96, 5.94], [1.91, 10.26, 8.13], [3.79, 12.82, 8.19], [4.67, 2.53, 8.2], [3.73, 5.1, 8.2], [2.84, 7.68, 8.13], [-0.78, 10.22, 8.2], [5.59, 15.39, 8.21], [6.47, 5.1, 8.2], [5.56, 7.64, 8.14], [1.04, 12.83, 8.21], [1.94, 2.53, 8.2], [1.0, 5.1, 8.18], [0.11, 7.7, 8.19], [1.31, 9.05, 10.36], [2.01, 14.16, 10.4], [2.81, 3.83, 10.41], [1.89, 6.38, 10.38], [5.75, 11.64, 10.44], [4.76, 14.14, 10.41], [5.57, 3.83, 10.41], [4.58, 6.44, 10.34], [4.36, 9.89, 9.0], [0.26, 11.58, 10.39], [1.07, 1.26, 10.42], [7.33, 6.39, 10.39], [6.47, 9.03, 10.38], [2.93, 11.65, 10.4]]}, "run_times": ["search for forms and paths on the learned potential PET-MAD, 42 runs (127 to 176 atoms): 2 to 1,924 s each on 8 vCPUs (AMD EPYC, AMD EPYC 9755, Intel Xeon).", "search for forms and paths on the learned potential PET-MAD, 3 runs (174 to 176 atoms): 81 to 6,125 s each on 16 vCPUs (AMD EPYC 9755, Intel Xeon).", "force constants on the learned potential PET-MAD, from which DFT's optimiser starts, 39 runs (174 to 176 atoms): 35 to 312 s each on 8 vCPUs (AMD EPYC, AMD EPYC 9755, Intel Xeon).", "r²SCAN relaxations of forms, paths and saddles in the DFT code, 51 runs (174 to 176 atoms): 15 to 351 s each on one H100.", "r²SCAN single point, with a search for lower electronic states, in the DFT code, 25 runs (127 to 176 atoms): 36 to 76 s each on one H100.", "PBEsol stresses of the perfect crystal, for its lattice, in the DFT code (1 atoms): 5 s on 16 vCPUs (AMD EPYC).", "PBEsol single point, with a search for lower electronic states, in the DFT code, 13 runs (127 to 176 atoms): 28 to 38 s each on one H100.", "RPBE stresses of the perfect crystal, for its lattice, in the DFT code (1 atoms): 4 s on 16 vCPUs (AMD EPYC).", "RPBE single point, with a search for lower electronic states, in the DFT code, 13 runs (127 to 176 atoms): 20 to 40 s each on one H100.", "r²SCAN single point, with a search for lower electronic states, in the DFT code (175 atoms): 56 s on one H200.", "PBEsol single point, with a search for lower electronic states, in the DFT code (175 atoms): 27 s on one H200.", "RPBE single point, with a search for lower electronic states, in the DFT code (175 atoms): 27 s on one H200.", "r²SCAN relaxations of forms, paths and saddles in the DFT code, 6 runs (127 to 128 atoms): 259 to 1,756 s each on 8 vCPUs (AMD EPYC, AMD EPYC 9755).", "r²SCAN single point, with a search for lower electronic states, in the DFT code (128 atoms): 387 s on 16 vCPUs (AMD EPYC).", "PBEsol single point, with a search for lower electronic states, in the DFT code (128 atoms): 217 s on 16 vCPUs (AMD EPYC).", "RPBE single point, with a search for lower electronic states, in the DFT code (128 atoms): 160 s on 16 vCPUs (AMD EPYC)."]}